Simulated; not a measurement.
{"formula": "Rb5LaMo4O16", "space_group": "P2/m", "property": "effective masses", "method": {"name": "r²SCAN without spin–orbit coupling or phonons, as the bare bands' conductivity masses, averaged over each edge's carriers at 300 K", "program": "The DFT code and BoltzTraP2 26.3.1"}, "notes": ["A carrier's mass is the harmonic mean over directions.", "The distance to the next band is the least at one k-point, among the states within 0.1 eV of the edge.", "A density-of-states mass gives the effective density of states at 300 K, and can lie under the conductivity mass where a band isn't parabolic.", "Values are capped at 50 mₑ. A heavier mass is only rough, and the interpolation's noise can make it far too light.", "Coordinates of k are in the reciprocal axes of the conventional cell.", "The remaining notes are on the crystal's structure and ground state.", "In a wide-gap oxide of Ti, V, Nb, Ta, Mo or W, the gap in r²SCAN is typically 0 to 15% below the measured edge of absorption, by our tests."], "caution": "Some of these results are doubtful; see the notes after them.", "structure": {"cell": {"a": 8.11, "b": 6.185, "c": 9.95, "beta": 107.6}, "sites": [["Rb", "1a", 0, 0, 0], ["Rb", "2m", 0.4147, 0, 0.8104], ["Rb", "2n", 0.1391, 0.5, 0.7084], ["La", "1h", 0.5, 0.5, 0.5], ["Mo", "2m", 0.1951, 0, 0.4063], ["Mo", "2n", 0.292, 0.5, 0.0983], ["O", "2m", 0.0308, 0, 0.6641], ["O", "2m", 0.2837, 0, 0.2683], ["O", "2n", 0.1108, 0.5, 0.159], ["O", "2n", 0.4827, 0.5, 0.253], ["O", "4o", 0.275, 0.2399, 0.5078], ["O", "4o", 0.2912, 0.2715, 0.9932]], "relaxed_in": "r²SCAN", "starting_structure": "a guess, made by putting other elements into another crystal's structure, and relaxing or resizing it with learned potentials"}, "values": {"electron_mass_mₑ": 8.5, "electron_masses_by_direction_mₑ": {"along b": 4.2, "at 4° from a": 11, "at 4° from the normal to the ab plane": 50}, "electron_density_of_states_mass_mₑ": 7.5, "effective_density_of_conduction_states_at_300_K_per_cm3": 5.2e+20, "conduction_bottom_at": "Γ", "distance_to_the_next_conduction_band_eV": 0.0, "hole_mass_mₑ": 12, "hole_masses_by_direction_mₑ": {"along a": 5.9, "along b": 13, "normal to the ab plane": "over 50"}, "hole_density_of_states_mass_mₑ": 8.7, "effective_density_of_valence_states_at_300_K_per_cm3": 6.5e+20, "valence_top_at": "zone-boundary point k = (0.5, 0, −0.5)", "distance_to_the_next_valence_band_eV": 0.0}, "ground_state": {"method": "r²SCAN", "program": "dft", "energy_above_hull_meV_per_atom": 0, "magnetic_order": "none"}, "notes_on_the_results": {"notes": ["Holes, whose edge lies at the zone-boundary point k = (0.5, 0, −0.5): 5.88 mₑ along a, 13.1 along b and over 72 normal to the ab plane, with a harmonic mean of 11.5. Their density-of-states mass, with all bands and valleys, is 8.72 mₑ. At the edge's own wavevector, the next band lies 0.10 eV lower. Among the states within 0.1 eV of the edge, that vertical distance falls to zero."], "on_the_method": {"known_error": "We have no test on bands as narrow as its electrons' and holes', whose masses depend strongly on the functional, and whose real carriers often hop as small polarons."}}, "run_times": {"this_property": ["r²SCAN single point with band energies, 5 runs (26 atoms, 24 k-points): from 5 s (bands at 24 k-points) to 45 s (bands at 320 k-points) on 16 vCPUs, summing to 1.9 min.", "BoltzTraP2, band interpolation and Boltzmann transport (26 atoms, 12 bands, 275 irreducible k-points): 4 s on 4 vCPUs (AMD EPYC).", "Together these used 31 vCPU-minutes."]}}